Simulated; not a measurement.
{"material": "Pnma Na₂S₅(110) on Pna2₁ MgGeN₂(010)", "family": "junctions of semiconductors and insulators", "design": {"substrate": "MgGeN2", "film": "Na2S5", "fit": 1}, "method": "One abrupt interface between two stoichiometric slabs in vacuum, at 0 K, with the film strained to the substrate. Indices are on the axes of each space group's standard setting. Each crystal was relaxed beforehand in r²SCAN+rVV10 in VASP. The learned potential PET-MAD ranked its faces and endings, and with D3 chose the arrangement, and but for magnetic metals and some other magnets set the film's thinning and inner displacements and each slab's far face, which DFT holds as they are. r²SCAN+rVV10 in our DFT code (PAW, 480 eV, dipole correction) relaxed up to 6 Å on each side of the interface, and the same atoms of each slab alone, for up to three pairs of endings. The values are those of the pair with the highest work of separation less the cost of its two cuts, which is the potential's less what the bare slabs gain in DFT. Band edges are those of the unstrained bulk crystals in HSE06, plus any spin–orbit shift from r²SCAN in VASP, lined up by the atoms' potentials in each slab's middle, and followed to the interface along any field there.", "check_against_measurements": {"summary": "The valence offsets were compared with published measurements on 103 pairs, whatever face was measured, and the conduction offsets on 40, many of them derived from measured gaps. They were 0.91 and 0.93 eV off (root mean square). Half of the valence offsets were within 0.38 eV, but 19 missed by over 1 eV, and the worst by 3.9 eV. Sorted afterwards, those with a face that is said to be made neutral by a partly filled plane, or with a warning of a field, did no better than predicting no change, and those with a gap of over 6 eV were about 1.2 eV off. The work and the dipole are unchecked. About a fifth of the library was added after this comparison: most of its magnets, ordered alloys and semimetals, every crystal of over 24 atoms, and those with Pr, Nd or a noble gas.", "properties": {"valence offset": {"bar": "missed, with a mean error in a change of 0.92 eV, against a bar of 0.35 and 1.76 for predicting no change", "least_change_taken_as_resolved": "0.95 eV"}, "conduction offset": {"bar": "missed, with a mean error in a change of 0.70 eV, against a bar of 0.35 and 1.42 for predicting no change", "least_change_taken_as_resolved": "0.95 eV"}}}, "warnings": ["Only those faces of Na₂S₅ that have small cells were tried, so it may have one of lower energy.", "Nothing tests how far the two crystals would react in time, or whether this interface could be grown. Other faces, endings or oxygen contents can give very different values."], "caution": "Some of these results are doubtful; see the notes after them.", "substrate": {"formula": "MgGeN2", "space_group": "Pna2_1", "lattice_lengths_A": [5.491, 6.593, 5.162], "face": "(010)", "cells_in_the_ending": 1, "outer_planes_before_relaxing": "MgGeN₂, MgGeN₂ at 1.8 Å", "on_the_relaxed_bare_face": "each element's outermost atom lies at a depth of 0.0 Å for N, 0.2 Å for Mg and 0.4 Å for Ge", "hse06_gap_eV": 4.17, "r2scan_rvv10_gap_without_spin_orbit_coupling_eV": 3.33, "spin_orbit_coupling_included": true, "bare_ionisation_energy_eV": 6.53, "bare_electron_affinity_eV": 2.37}, "film": {"formula": "Na2S5", "space_group": "Pnma", "lattice_lengths_A": [7.573, 14.385, 5.74], "face": "(110)", "cells_in_the_ending": 1, "outer_planes_before_relaxing": "NaS, S at 0.9 Å, S₃ at 1.5 Å, Na₂ at 2.2 Å (the cut goes through a plane of NaS₂, and leaves it partly filled, with NaS)", "on_the_relaxed_bare_face": "each element's outermost atom lies at a depth of 0.0 Å for S and 0.2 Å for Na", "note": "The lattice lengths are the unstrained crystal's, and the bare levels the strained film's.", "hse06_gap_eV": 2.78, "r2scan_rvv10_gap_without_spin_orbit_coupling_eV": 1.96, "spin_orbit_coupling_included": false, "bare_ionisation_energy_eV": 4.94, "bare_electron_affinity_eV": 2.16}, "fit": "1 cell of Na₂S₅(110) on 3 of MgGeN₂(010), with [001] along [100], in 85.0 Å² and 228 atoms; the film is strained by −4.3% and −4.8% in the plane and +4.5% along its normal", "values": {"valence_offset_eV": 0.6, "conduction_offset_eV": -0.79, "work_of_separation_J_per_m2": 0.8, "shortest_distance_across_A": 1.72, "interface_dipole_eV": -1.0, "alignment": "straddling (type I), with the lower conduction edge in Na₂S₅ and the higher valence edge in Na₂S₅"}, "standard_errors": {}, "definitions": {"valence_offset_eV": "The film's valence edge less the substrate's.", "conduction_offset_eV": "The film's conduction edge less the substrate's.", "work_of_separation_J_per_m2": "The energy to part the interface into two relaxed slabs, with the film still strained.", "shortest_distance_across_A": "The shortest distance between an atom of the substrate and one of the film.", "interface_dipole_eV": "How far joining raises the film's levels against the substrate's, from where a common vacuum level puts them."}, "search": ["the learned potential PET-MAD, with D3's dispersion, relaxed 64 placings of 2 pairs of endings, and has a work of separation of 0.82 J/m² for this one", "MgGeN₂ ends, before relaxing and in one cell of its face, in MgGeN₂, MgGeN₂ at 1.8 Å", "Na₂S₅ ends, before relaxing and in one cell of its face, in NaS, S at 0.9 Å, S₃ at 1.5 Å, Na₂ at 2.2 Å (the cut goes through a plane of NaS₂, and leaves it partly filled, with NaS)"], "other_endings": ["in the same DFT with MgGeN₂ ending in another arrangement of the same planes, which ranks 0.24 J/m² behind: valence offset +1.47 eV, conduction offset +0.09 eV, dipole −0.09 eV and work of separation 0.66 J/m², with a bare ionisation energy of 6.50 eV for MgGeN₂ and S–N nearest across (its joined cell's furthest atom, of Na, moved 2.02 Å; less sure, for a rearranged joined cell and the start of a reaction or of mixing)"], "bonding": "shortest distance across 1.72 Å (S–N, the film's atom first); contacts within 1.17 times their covalent radii and 0.7 Å of both atoms' shortest: S–N 1.2 per nm² at 1.72 Å, S–Ge 1.2 per nm² at 2.31 Å, Na–N 1.2 per nm² at 2.44 Å, S–Mg 2.4 per nm² at 2.52–2.67 Å, Na–Mg 1.2 per nm² at 2.90 Å", "structure": {"cell_A": [[0.0, 5.491, 0.0], [-15.485, 0.0, 0.0], [0.0, 0.0, 56.0]], "symbols": "N Ge Mg N N Mg Ge N N Ge Mg N N Mg Ge N N Ge Mg N N Mg Ge N N Ge Mg N N Mg Ge N N Ge Mg N N Mg Ge N N Ge Mg N N Mg Ge N N Ge Mg N N Mg Ge N N Ge Mg N N Mg Ge N N Ge Mg N N Mg Ge N N Ge Mg N N Mg Ge N N Ge Mg N N Mg Ge N N Ge Mg N N Mg Ge N N Ge Mg N N Mg Ge N N Ge Mg N N Mg Ge N N Ge Mg N N Mg Ge N N Ge Mg N N Mg Ge N N Ge Mg N N Mg Ge N N Ge Mg N N Mg Ge N S Na S S S S Na Na S S S S S Na Na S S S S S Na Na S S S S S Na Na S S S S S Na Na S S S S S Na Na S S S S S Na Na S S S S S Na Na S S S S S Na Na S S S S S Na Na S S S S S Na Na S S S S Na S", "substrate_atoms": 144, "positions_from_the_learned_potential_A": [[-7.24, 2.25, 7.35], [-7.86, 0.68, 7.78], [-5.24, 2.25, 7.51], [-9.62, 0.36, 7.62], [-7.04, 5.14, 9.03], [-7.75, 3.25, 9.08], [-5.18, 5.09, 9.13], [-9.85, 3.3, 9.24], [-9.84, 0.56, 10.66], [-5.21, 2.35, 10.77], [-7.74, 0.47, 10.83], [-7.06, 2.43, 10.89], [-9.64, 3.08, 12.31], [-5.16, 5.02, 12.41], [-7.78, 3.15, 12.43], [-7.25, 4.94, 12.55], [-7.25, 2.2, 13.95], [-7.78, 0.4, 14.07], [-5.16, 2.28, 14.09], [-9.64, 0.33, 14.19], [-7.06, 5.16, 15.6], [-7.74, 3.21, 15.71], [-5.2, 5.09, 15.73], [-9.84, 3.3, 15.84], [-9.84, 0.55, 17.25], [-5.2, 2.34, 17.36], [-7.74, 0.47, 17.38], [-7.06, 2.42, 17.49], [-9.64, 3.08, 18.9], [-5.16, 5.02, 19.01], [-7.78, 3.15, 19.02], [-7.25, 4.94, 19.14], [-7.25, 2.2, 20.55], [-7.78, 0.4, 20.66], [-5.16, 2.28, 20.68], [-9.64, 0.33, 20.78], [-7.04, 5.13, 22.16], [-7.75, 3.21, 22.26], [-5.19, 5.08, 22.33], [-9.84, 3.29, 22.42], [-9.87, 0.54, 23.81], [-5.2, 2.33, 23.95], [-7.78, 0.45, 23.9], [-7.05, 2.33, 24.0], [-9.64, 2.99, 25.47], [-5.46, 5.05, 25.68], [-7.86, 3.23, 25.34], [-7.53, 4.93, 25.62], [-2.08, 2.25, 7.35], [-2.7, 0.68, 7.78], [-0.08, 2.25, 7.51], [-4.45, 0.36, 7.62], [-1.88, 5.14, 9.03], [-2.59, 3.25, 9.08], [-0.02, 5.09, 9.13], [-4.69, 3.3, 9.24], [-4.67, 0.56, 10.66], [-0.05, 2.35, 10.77], [-2.58, 0.47, 10.83], [-1.9, 2.43, 10.89], [-4.48, 3.08, 12.31], [-0.0, 5.02, 12.41], [-2.62, 3.15, 12.43], [-2.09, 4.94, 12.55], [-2.09, 2.2, 13.95], [-2.62, 0.4, 14.07], [-0.0, 2.28, 14.09], [-4.48, 0.33, 14.19], [-1.9, 5.16, 15.6], [-2.58, 3.21, 15.71], [-0.04, 5.09, 15.73], [-4.67, 3.3, 15.84], [-4.67, 0.55, 17.25], [-0.04, 2.34, 17.36], [-2.58, 0.47, 17.38], [-1.9, 2.42, 17.49], [-4.48, 3.08, 18.9], [-0.0, 5.02, 19.01], [-2.62, 3.15, 19.02], [-2.09, 4.94, 19.14], [-2.09, 2.2, 20.55], [-2.62, 0.4, 20.66], [-0.0, 2.28, 20.68], [-4.47, 0.33, 20.8], [-1.9, 5.2, 22.22], [-2.55, 3.22, 22.28], [-0.04, 5.15, 22.36], [-4.65, 3.29, 22.43], [-4.72, 0.54, 23.88], [-0.02, 2.43, 24.01], [-2.63, 0.49, 24.03], [-1.89, 2.38, 24.1], [-4.55, 3.17, 25.45], [-0.06, 5.24, 25.68], [-2.78, 3.42, 25.33], [-2.06, 4.95, 25.7], [-12.4, 2.25, 7.35], [-13.03, 0.68, 7.78], [-10.4, 2.25, 7.51], [-14.78, 0.36, 7.62], [-12.2, 5.14, 9.03], [-12.92, 3.25, 9.08], [-10.34, 5.09, 9.13], [-15.01, 3.3, 9.24], [-15.0, 0.56, 10.66], [-10.37, 2.35, 10.77], [-12.9, 0.47, 10.83], [-12.23, 2.43, 10.89], [-14.8, 3.08, 12.31], [-10.32, 5.02, 12.41], [-12.94, 3.15, 12.43], [-12.42, 4.94, 12.55], [-12.42, 2.2, 13.95], [-12.94, 0.4, 14.07], [-10.32, 2.28, 14.09], [-14.8, 0.33, 14.19], [-12.22, 5.16, 15.6], [-12.9, 3.21, 15.71], [-10.36, 5.09, 15.73], [-15.0, 3.3, 15.84], [-15.0, 0.55, 17.25], [-10.36, 2.34, 17.36], [-12.9, 0.47, 17.38], [-12.22, 2.42, 17.49], [-14.8, 3.08, 18.9], [-10.32, 5.02, 19.01], [-12.94, 3.15, 19.02], [-12.42, 4.94, 19.14], [-12.42, 2.2, 20.55], [-12.94, 0.4, 20.66], [-10.32, 2.28, 20.68], [-14.8, 0.34, 20.8], [-12.22, 5.15, 22.18], [-12.93, 3.22, 22.28], [-10.37, 5.07, 22.31], [-15.03, 3.35, 22.44], [-14.95, 0.64, 23.87], [-10.36, 2.32, 23.94], [-12.84, 0.46, 23.98], [-12.22, 2.41, 24.05], [-14.75, 3.28, 25.49], [-9.89, 5.05, 25.73], [-12.93, 3.22, 25.51], [-12.12, 4.92, 25.74], [-1.51, 2.94, 48.65], [-15.17, 5.12, 48.4], [-2.3, 4.67, 47.88], [-0.23, 2.08, 47.24], [-10.3, 2.86, 47.27], [-13.83, 3.0, 47.26], [-12.03, 1.02, 46.2], [-4.48, 3.92, 46.41], [-10.32, 4.32, 45.88], [-13.94, 4.53, 45.87], [-8.45, 5.27, 45.82], [-2.9, 1.73, 45.16], [-6.43, 2.69, 45.08], [-1.12, 4.97, 45.2], [-9.1, 2.14, 44.41], [-3.75, 0.06, 44.3], [-7.34, 4.36, 44.32], [-1.71, 2.62, 43.72], [-11.73, 1.97, 43.64], [-15.38, 1.6, 43.64], [-13.69, 3.75, 42.97], [-5.95, 0.98, 42.94], [-11.95, 0.41, 42.33], [-0.06, 0.11, 42.23], [-10.14, 4.9, 42.24], [-4.51, 3.14, 41.7], [-8.12, 1.97, 41.64], [-2.69, 5.29, 41.66], [-10.78, 2.56, 40.79], [-5.42, 4.74, 40.82], [-9.0, 0.33, 40.79], [-3.38, 2.15, 40.26], [-13.45, 2.86, 40.21], [-1.56, 3.1, 40.13], [-15.35, 1.0, 39.48], [-7.6, 3.74, 39.48], [-13.65, 4.39, 38.84], [-1.74, 4.61, 38.74], [-11.82, 5.33, 38.71], [-6.19, 1.66, 38.19], [-9.79, 2.74, 38.13], [-4.41, 4.93, 38.17], [-12.52, 2.19, 37.31], [-7.09, 0.03, 37.33], [-10.71, 4.34, 37.25], [-5.07, 2.59, 36.73], [-15.15, 1.89, 36.74], [-3.25, 1.59, 36.63], [-1.54, 3.74, 35.97], [-9.28, 0.99, 35.98], [-15.31, 0.41, 35.33], [-3.42, 0.11, 35.22], [-13.5, 4.9, 35.24], [-7.87, 3.14, 34.69], [-11.48, 1.97, 34.63], [-6.06, 5.29, 34.66], [-14.15, 2.56, 33.79], [-8.78, 4.74, 33.81], [-12.37, 0.33, 33.78], [-6.74, 2.15, 33.25], [-1.32, 2.86, 33.2], [-4.97, 3.22, 33.03], [-3.29, 1.08, 32.56], [-10.67, 3.49, 32.37], [-1.41, 4.49, 31.96], [-5.24, 4.77, 31.68], [-14.98, 5.13, 31.75], [-9.26, 0.85, 29.87], [-13.04, 2.52, 31.21], [-7.11, 4.16, 29.75], [-0.34, 1.97, 30.68], [-9.84, 4.36, 29.74], [-14.0, 4.03, 30.21], [-9.12, 1.51, 27.91], [-2.8, 2.21, 29.61], [-7.07, 2.05, 27.69], [-3.47, 4.83, 29.55], [-12.05, 0.46, 29.68], [-2.44, 1.15, 27.83], [-5.7, 0.58, 27.96], [-0.47, 0.47, 28.16], [-12.3, 2.01, 27.36], [-0.43, 3.15, 27.66], [-13.11, 0.19, 26.92]], "relaxed_positions_A": [[-7.24, 2.25, 7.35], [-7.86, 0.68, 7.78], [-5.24, 2.25, 7.51], [-9.62, 0.36, 7.62], [-7.04, 5.14, 9.03], [-7.75, 3.25, 9.08], [-5.18, 5.09, 9.13], [-9.85, 3.3, 9.24], [-9.84, 0.56, 10.66], [-5.21, 2.35, 10.77], [-7.74, 0.47, 10.83], [-7.06, 2.43, 10.89], [-9.64, 3.08, 12.31], [-5.16, 5.02, 12.41], [-7.78, 3.15, 12.43], [-7.25, 4.94, 12.55], [-7.25, 2.2, 13.95], [-7.78, 0.4, 14.07], [-5.16, 2.28, 14.09], [-9.64, 0.33, 14.19], [-7.06, 5.16, 15.6], [-7.74, 3.21, 15.71], [-5.2, 5.09, 15.73], [-9.84, 3.3, 15.84], [-9.84, 0.55, 17.25], [-5.2, 2.34, 17.36], [-7.74, 0.47, 17.38], [-7.06, 2.42, 17.49], [-9.64, 3.08, 18.9], [-5.16, 5.02, 19.01], [-7.78, 3.15, 19.02], [-7.25, 4.94, 19.14], [-7.25, 2.2, 20.55], [-7.78, 0.4, 20.66], [-5.16, 2.28, 20.68], [-9.64, 0.33, 20.78], [-7.05, 5.14, 22.17], [-7.75, 3.21, 22.26], [-5.19, 5.08, 22.34], [-9.84, 3.28, 22.42], [-9.87, 0.53, 23.82], [-5.2, 2.33, 23.95], [-7.78, 0.46, 23.91], [-7.05, 2.34, 24.01], [-9.65, 2.98, 25.48], [-5.46, 5.06, 25.69], [-7.88, 3.26, 25.33], [-7.54, 4.94, 25.64], [-2.08, 2.25, 7.35], [-2.7, 0.68, 7.78], [-0.08, 2.25, 7.51], [-4.45, 0.36, 7.62], [-1.88, 5.14, 9.03], [-2.59, 3.25, 9.08], [-0.02, 5.09, 9.13], [-4.69, 3.3, 9.24], [-4.67, 0.56, 10.66], [-0.05, 2.35, 10.77], [-2.58, 0.47, 10.83], [-1.9, 2.43, 10.89], [-4.48, 3.08, 12.31], [-0.0, 5.02, 12.41], [-2.62, 3.15, 12.43], [-2.09, 4.94, 12.55], [-2.09, 2.2, 13.95], [-2.62, 0.4, 14.07], [-0.0, 2.28, 14.09], [-4.48, 0.33, 14.19], [-1.9, 5.16, 15.6], [-2.58, 3.21, 15.71], [-0.04, 5.09, 15.73], [-4.67, 3.3, 15.84], [-4.67, 0.55, 17.25], [-0.04, 2.34, 17.36], [-2.58, 0.47, 17.38], [-1.9, 2.42, 17.49], [-4.48, 3.08, 18.9], [-0.0, 5.02, 19.01], [-2.62, 3.15, 19.02], [-2.09, 4.94, 19.14], [-2.09, 2.2, 20.55], [-2.62, 0.4, 20.66], [-0.0, 2.28, 20.68], [-4.48, 0.33, 20.8], [-1.91, 5.2, 22.22], [-2.55, 3.22, 22.29], [-0.05, 5.15, 22.36], [-4.66, 3.29, 22.43], [-4.72, 0.54, 23.89], [-0.02, 2.43, 24.01], [-2.63, 0.49, 24.05], [-1.89, 2.38, 24.12], [-4.55, 3.18, 25.45], [-0.06, 5.23, 25.67], [-2.79, 3.42, 25.33], [-2.05, 4.95, 25.72], [-12.4, 2.25, 7.35], [-13.03, 0.68, 7.78], [-10.4, 2.25, 7.51], [-14.78, 0.36, 7.62], [-12.2, 5.14, 9.03], [-12.92, 3.25, 9.08], [-10.34, 5.09, 9.13], [-15.01, 3.3, 9.24], [-15.0, 0.56, 10.66], [-10.37, 2.35, 10.77], [-12.9, 0.47, 10.83], [-12.23, 2.43, 10.89], [-14.8, 3.08, 12.31], [-10.32, 5.02, 12.41], [-12.94, 3.15, 12.43], [-12.42, 4.94, 12.55], [-12.42, 2.2, 13.95], [-12.94, 0.4, 14.07], [-10.32, 2.28, 14.09], [-14.8, 0.33, 14.19], [-12.22, 5.16, 15.6], [-12.9, 3.21, 15.71], [-10.36, 5.09, 15.73], [-15.0, 3.3, 15.84], [-15.0, 0.55, 17.25], [-10.36, 2.34, 17.36], [-12.9, 0.47, 17.38], [-12.22, 2.42, 17.49], [-14.8, 3.08, 18.9], [-10.32, 5.02, 19.01], [-12.94, 3.15, 19.02], [-12.42, 4.94, 19.14], [-12.42, 2.2, 20.55], [-12.94, 0.4, 20.66], [-10.32, 2.28, 20.68], [-14.8, 0.34, 20.8], [-12.23, 5.15, 22.19], [-12.94, 3.22, 22.28], [-10.37, 5.07, 22.31], [-15.03, 3.34, 22.45], [-14.95, 0.64, 23.88], [-10.36, 2.31, 23.94], [-12.85, 0.47, 23.97], [-12.22, 2.42, 24.05], [-14.75, 3.28, 25.49], [-9.92, 5.05, 25.7], [-12.93, 3.23, 25.5], [-12.14, 4.93, 25.74], [-1.45, 2.89, 48.74], [-15.12, 5.07, 48.49], [-2.25, 4.62, 47.97], [-0.18, 2.03, 47.34], [-10.25, 2.81, 47.36], [-13.77, 2.96, 47.35], [-11.97, 0.98, 46.29], [-4.43, 3.88, 46.5], [-10.27, 4.28, 45.97], [-13.89, 4.49, 45.96], [-8.4, 5.22, 45.92], [-2.85, 1.68, 45.25], [-6.38, 2.65, 45.18], [-1.07, 4.92, 45.3], [-9.05, 2.09, 44.5], [-3.7, 0.02, 44.4], [-7.29, 4.31, 44.42], [-1.66, 2.57, 43.82], [-11.68, 1.93, 43.74], [-15.33, 1.55, 43.73], [-13.63, 3.71, 43.06], [-5.9, 0.93, 43.04], [-11.9, 0.36, 42.42], [-0.01, 0.06, 42.32], [-10.09, 4.85, 42.34], [-4.45, 3.09, 41.79], [-8.07, 1.92, 41.73], [-2.64, 5.24, 41.75], [-10.73, 2.51, 40.89], [-5.36, 4.7, 40.91], [-8.95, 0.28, 40.88], [-3.33, 2.1, 40.35], [-13.39, 2.81, 40.3], [-1.51, 3.06, 40.22], [-15.3, 0.95, 39.57], [-7.55, 3.69, 39.57], [-13.6, 4.34, 38.93], [-1.69, 4.56, 38.83], [-11.77, 5.28, 38.8], [-6.14, 1.61, 38.28], [-9.74, 2.7, 38.23], [-4.36, 4.88, 38.26], [-12.47, 2.14, 37.4], [-7.04, -0.02, 37.42], [-10.66, 4.3, 37.35], [-5.02, 2.54, 36.82], [-15.1, 1.84, 36.83], [-3.2, 1.54, 36.72], [-1.49, 3.7, 36.06], [-9.23, 0.94, 36.07], [-15.26, 0.36, 35.42], [-3.37, 0.06, 35.32], [-13.45, 4.85, 35.33], [-7.81, 3.09, 34.78], [-11.43, 1.92, 34.72], [-6.0, 5.24, 34.75], [-14.09, 2.51, 33.88], [-8.72, 4.7, 33.9], [-12.31, 0.28, 33.87], [-6.69, 2.1, 33.34], [-1.27, 2.81, 33.3], [-4.94, 3.2, 33.1], [-3.26, 1.05, 32.56], [-10.61, 3.44, 32.42], [-1.36, 4.44, 32.05], [-5.24, 4.73, 31.74], [-14.93, 5.11, 31.84], [-9.26, 0.91, 29.98], [-13.01, 2.49, 31.31], [-7.12, 4.21, 29.72], [-0.31, 1.92, 30.69], [-9.85, 4.41, 29.86], [-13.97, 4.02, 30.31], [-9.03, 1.51, 27.99], [-2.8, 2.12, 29.74], [-7.02, 2.04, 27.77], [-3.49, 4.73, 29.58], [-12.06, 0.48, 29.64], [-2.44, 1.09, 27.92], [-5.64, 0.55, 28.0], [-0.45, 0.44, 28.22], [-12.28, 2.02, 27.37], [-0.42, 3.12, 27.64], [-13.12, 0.2, 26.93]], "largest_force_eV_per_A": 0.029}, "notes_on_the_results": {"warnings": ["Na₂S₅'s bare levels, and so the dipole, are those of its partly filled plane, and may be far from a real surface's. So may the line-up, where the crystals hardly bond.", "The joined cell has rearranged, moving an atom of S in Na₂S₅ by 2.6 Å, and another search could end elsewhere.", "The crystals have begun to react or mix, and the values include that. These atoms have lost at least half of their shortest bonds to their own crystal, and are bonded to the other: 1 S of Na₂S₅ (from S to Mg) and 1 S of Na₂S₅ (from S to N)."]}, "run_times": ["structure search with the learned potential PET-MAD and D3 (228 atoms): 808 s on 16 vCPUs (AMD EPYC).", "r²SCAN+rVV10 potentials and edges of a bulk crystal in our DFT code, 2 runs (16 to 28 atoms): 9 to 12 s each on 16 vCPUs (AMD EPYC).", "HSE06 band edges of a bulk crystal in our DFT code (16 atoms): 14 s on 16 vCPUs (AMD EPYC).", "HSE06 band edges of a bulk crystal in our DFT code (28 atoms): 9 s on 60 vCPUs (AMD EPYC).", "r²SCAN+rVV10 relaxation of a slab in our DFT code, 5 runs (84 to 228 atoms): 101 to 2,789 s each on 16 vCPUs (AMD EPYC, Intel Xeon).", "r²SCAN+rVV10 single point of a slab in our DFT code, 5 runs (84 to 228 atoms): 34 to 409 s each on 16 vCPUs (AMD EPYC, Intel Xeon)."]}